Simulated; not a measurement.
{"formula": "CsTaSiSe5", "space_group": "P-1", "property": "Bader charges", "method": {"name": "r²SCAN+rVV10, with Bader's analysis of the density", "program": "our DFT code", "known_error": "In our tests on over 100 crystals, our DFT code's and VASP's mean charges of an element differed by 0.01 e in the median, and by about 0.3 e at most, in perchlorates, where our DFT code's match a calculation with all the electrons."}, "notes": ["Sites are numbered by element in the order of the structure's list, and are given only where an element's atoms differ by 0.05 e or more.", "A Bader charge is not an oxidation state: in a salt it's usually smaller, and in an alloy it also counts how the atoms share the space.", "Our own script averages the atoms' charges, and gives any maximum of the density on a bond between two like atoms of a non-metal or metalloid to those atoms.", "The values leave out spin–orbit coupling."], "caution": "The crystal's structure or ground state is in some doubt; see the notes after the results.", "values": {"mean_charges_e": {"Cs": 0.82, "Ta": 1.95, "Si": 2.2, "Se": -0.99}, "charges_of_unlike_sites_e": {"Se1": -0.85, "Se2": -1.09, "Se3": -1.06, "Se4": -0.82, "Se5": -1.15}, "mean_basin_volumes_Å3": {"Cs": 36.9, "Ta": 13.6, "Si": 8.2, "Se": 33.8}}, "structure": {"cell": {"a": 7.284, "b": 7.341, "c": 9.513, "alpha": 69.65, "beta": 77.98, "gamma": 74.36}, "sites": [["Cs", "2i", 0.0878, 0.3714, 0.322], ["Ta", "2i", 0.2608, 0.9741, 0.9962], ["Si", "2i", 0.4799, 0.6987, 0.3791], ["Se", "2i", 0.0688, 0.7649, 0.9648], ["Se", "2i", 0.1953, 0.8684, 0.2953], ["Se", "2i", 0.2854, 0.1284, 0.7011], ["Se", "2i", 0.4257, 0.2576, 0.9947], ["Se", "2i", 0.4278, 0.6192, 0.6399]], "relaxed_in": "r²SCAN+rVV10", "starting_structure": "a guess, made by putting other elements into another crystal's structure, and relaxing or resizing it with learned potentials"}, "ground_state": {"method": "r²SCAN+rVV10", "program": "our DFT code", "energy_above_hull_meV_per_atom": 0, "magnetic_order": "none"}, "notes_on_the_results": {"notes": ["The remaining notes are on the crystal's structure and ground state.", "At its size, the gap in r²SCAN+rVV10 is typically 20 to 40% too narrow, by our tests, and can be under half the real one."]}, "run_times": {"this_property": ["Our DFT code, r²SCAN+rVV10 single point with Bader charges (16 atoms, 90 k-points): 39 s on 16 vCPUs (Intel Xeon)."]}}